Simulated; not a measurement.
{"property": "energy of a planar fault", "host": "SiC", "host_structure": "zinc-blende", "fault": "antiphase boundary on (1 1 0)", "condition": "2×10²⁰ free holes per cm³", "series": ["The antiphase boundary on (1 1 0) in zinc-blende SiC, by free carriers"], "definition": "The energy is the excess over the perfect crystal, for each unit of the fault's area. The two elements change places across the boundary, so that as built like atoms bond, as many of each. As it relaxed, its two sides moved 0.4 Å sideways from the ideal structure's. The carriers have a uniform background of opposite charge in place of dopants, in the neutral crystal's lattice. The smearing weakens their binding, and a deep level can draw only on the carriers of this short cell.", "method": "r²SCAN, with plane waves and PAW, in a periodic cell of 76 atoms with no vacuum, and two boundaries in its 59 Å. Its structure was searched for in the unstrained neutral crystal. The learned potential PET-MAD relaxed 4 shaken starts, and 4 in cells doubled in the plane. r²SCAN relaxed the ideal structure, the potential's lowest and a shake of the best, with the atoms and the cell's third vector free. No atom was added or removed. The best was then shaken and relaxed again with the free carriers, so a quite different form that this favours would be missed. The plane waves faded out smoothly about a cutoff of 390 eV, with Gaussian smearing of 0.1 eV, and energies are taken to zero width. It was relaxed on 17×12×1 k-points, and its energy is on 33×23×2. The DFT code's search for lower electronic states ran on each final structure, and included magnetic ones. HSE06, PBEsol and LDA repeated it as single points on r²SCAN's structures, at 390, 390 and 390 eV. The structures were scaled by 1.000 for PBEsol and 0.994 for LDA, which brings the pure host to that functional's own volume. HSE06 took the coarser mesh, and its energies add r²SCAN's change from that to the finer one. There is no spin–orbit coupling, and no vibration or temperature. Neighbours are listed out to 2.30 Å, or to 1.22 times the nearest one's distance if that is more.", "known_errors": "Boundaries of this sort haven't been checked against measurements. Cells half as long again moved 14 faults' energies by 1.2 mJ/m² (0.5%) on average, and at most by 9 (2.5%). A search with about three times the starts changed none of 19 boundaries drawn at random. The effect of strain or of carriers hasn't been checked against measurements.", "fault_energy_mJ_per_m2": {"r2SCAN": 2190, "HSE06": 2100, "PBEsol": 1938, "LDA": 1999}, "agreement": "The methods agree on the sign. They span 252, or 12% of their mean size.", "at_the_fault_r2SCAN": {"energy_for_each_cell_of_the_plane_meV": 1834.6, "area_of_that_cell_ang2": 13.42, "on_the_coarser_mesh_mJ_per_m2": 2190, "expansion_along_the_normal_ang": 0.082, "nearest_inequivalent_atoms": [{"element": "C", "height_ang": -5.44, "neighbours_ang": "1 Si at 1.877, 3 Si at 1.886"}, {"element": "Si", "height_ang": -5.43, "neighbours_ang": "3 C at 1.886, 1 C at 1.903"}, {"element": "Si", "height_ang": -3.91, "neighbours_ang": "1 C at 1.871, 1 C at 1.877, 2 C at 1.885"}, {"element": "C", "height_ang": -3.87, "neighbours_ang": "2 Si at 1.885, 1 Si at 1.896, 1 Si at 1.903"}, {"element": "C", "height_ang": -2.39, "neighbours_ang": "1 Si at 1.866, 1 Si at 1.871, 2 Si at 1.883"}, {"element": "Si", "height_ang": -2.33, "neighbours_ang": "2 C at 1.883, 1 C at 1.896, 1 C at 1.931"}, {"element": "Si", "height_ang": -0.87, "neighbours_ang": "1 C at 1.866, 2 C at 1.893, 1 Si at 2.289"}, {"element": "C", "height_ang": -0.74, "neighbours_ang": "1 C at 1.630, 2 Si at 1.893, 1 Si at 1.931"}]}, "perfect_crystal_r2SCAN": {"space_group": "F-43m (216)", "unstrained_cell_to_which_the_indices_refer": {"a_ang": 4.356, "b_ang": 4.356, "c_ang": 4.356, "alpha": 90.0, "beta": 90.0, "gamma": 90.0}, "bulk_modulus_at_fixed_shape_and_sites_GPa": 227, "unstrained_gap_eV": 1.72, "atoms": [{"element": "Si", "neighbours_ang": "4 C at 1.886", "bader_charge_e": 2.89}, {"element": "C", "neighbours_ang": "4 Si at 1.886", "bader_charge_e": -2.88}]}, "structure_r2SCAN": {"space_group": "Pmma (51)", "cell_ang": [[3.08, 0.0, 0.0], [0.0, 4.356, 0.0], [0.0, 0.0, 58.693]], "atoms_ang": ["Si 1.540 2.375 0.687", "C 0.000 3.464 0.689", "Si 0.000 0.197 2.228", "C 1.540 1.286 2.228", "Si 1.540 2.375 3.766", "C 0.000 3.464 3.770", "Si 0.000 0.197 5.308", "C 1.540 1.286 5.307", "Si 1.540 2.374 6.842", "C 0.000 3.463 6.855", "Si 0.000 0.198 8.393", "C 1.540 1.286 8.381", "Si 1.540 2.376 9.909", "C 0.000 3.462 9.950", "Si 0.000 0.203 11.496", "C 1.540 1.285 11.430", "Si 1.540 2.372 12.947", "C 0.000 3.463 13.085", "C 0.000 -0.195 14.558", "Si 1.540 0.896 14.696", "C 1.540 1.983 16.213", "Si 0.000 3.065 16.147", "C 0.000 -0.194 17.693", "Si 1.540 0.893 17.734", "C 1.540 1.982 19.262", "Si 0.000 3.070 19.250", "C 0.000 -0.195 20.788", "Si 1.540 0.894 20.801", "C 1.540 1.983 22.336", "Si 0.000 3.071 22.335", "C 0.000 -0.196 23.873", "Si 1.540 0.893 23.877", "C 1.540 1.982 25.415", "Si 0.000 3.071 25.415", "C 0.000 -0.196 26.954", "Si 1.540 0.893 26.955", "C 1.540 1.982 28.495", "Si 0.000 3.071 28.495", "C 0.000 -0.196 30.035", "Si 1.540 0.893 30.034", "C 1.540 1.982 31.575", "Si 0.000 3.071 31.574", "C 0.000 -0.196 33.117", "Si 1.540 0.893 33.112", "C 1.540 1.983 34.653", "Si 0.000 3.071 34.655", "C 0.000 -0.195 36.201", "Si 1.540 0.894 36.188", "C 1.540 1.982 37.727", "Si 0.000 3.070 37.740", "C 0.000 -0.194 39.297", "Si 1.540 0.893 39.256", "C 1.540 1.983 40.776", "Si 0.000 3.065 40.842", "C 0.000 -0.195 42.432", "Si 1.540 0.896 42.293", "Si 1.540 2.372 44.043", "C 0.000 3.463 43.904", "Si 0.000 0.203 45.493", "C 1.540 1.285 45.560", "Si 1.540 2.376 47.080", "C 0.000 3.462 47.039", "Si 0.000 0.198 48.596", "C 1.540 1.286 48.609", "Si 1.540 2.374 50.147", "C 0.000 3.463 50.135", "Si 0.000 0.197 51.681", "C 1.540 1.286 51.683", "Si 1.540 2.375 53.224", "C 0.000 3.464 53.219", "Si 0.000 0.197 54.762", "C 1.540 1.286 54.761", "Si 1.540 2.375 56.302", "C 0.000 3.464 56.301", "Si 0.000 0.197 57.841", "C 1.540 1.286 57.841"]}, "notes_on_the_results": {"doubts": ["In HSE06 the DFT code warned of excitonic_instability. That is a numerical caution on a cell with little or no gap, and not a finding."]}, "run_times": ["r²SCAN relaxation of the perfect crystal, in the DFT code (2 atoms): 8 s on 8 vCPUs (AMD EPYC).", "a search of a boundary's structures on the learned potential PET-MAD (76 atoms): 56 s on 16 vCPUs (AMD EPYC).", "r²SCAN relaxation of a fault, with single points of it and of the perfect crystal, in the DFT code (76 atoms): 662 s on 16 vCPUs (AMD EPYC).", "r²SCAN relaxation of a fault under its strain or carriers, with single points of it and of the perfect crystal, in the DFT code, in which at least one calculation stopped for want of memory (76 atoms): 2,879 s on 16 vCPUs (Intel Xeon).", "HSE06 single points on r²SCAN's structures, in the DFT code (76 atoms): 2,099 s on 32 vCPUs (Intel Xeon).", "PBEsol search for the perfect crystal's volume, in the DFT code (2 atoms): 3 s on 8 vCPUs (AMD EPYC).", "PBEsol single points on r²SCAN's structures, in the DFT code (76 atoms): 325 s on 32 vCPUs (Intel Xeon).", "PBEsol single points on r²SCAN's structures, in the DFT code (76 atoms): 445 s on 16 vCPUs (Intel Xeon).", "LDA search for the perfect crystal's volume, in the DFT code (2 atoms): 4 s on 8 vCPUs (AMD EPYC).", "LDA single points on r²SCAN's structures, in the DFT code (76 atoms): 344 s on 32 vCPUs (AMD EPYC).", "LDA single points on r²SCAN's structures, in the DFT code (76 atoms): 413 s on 16 vCPUs (Intel Xeon)."]}